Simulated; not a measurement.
{"property": "local vibrational modes of a defect", "host": "hafnon, HfSiO₄", "formula": "HfSiO4", "defect": "Si on a site of Hf", "symbol": "Si_Hf", "charge": "-1", "space_group_of_the_host": "I4_1/amd", "series": ["Local modes of an atom on a site of Hf in hafnon, HfSiO₄", "Local modes of Si_Hf in hafnon, HfSiO₄, by charge", "Local modes of Si_Hf(-1) across hosts"], "method": "Every value is calculated by DFT, and not measured, in the plane-wave PAW program VASP 6.6.1, and is in the meta-GGA r²SCAN unless it's under another method's name. The cell has 96 sites, on the lattice of r²SCAN in our DFT code, with one mean-value k-point, a cutoff of 500 eV and the PAW files Hf_sv_GW, O_GW_new and Si. Its charge has a uniform background, and its forces no correction for that. Each run began with a rough one in PBEsol, from neutral atoms, whose mismatch in charge can set off a BRMIX warning there. The form and spin that it starts from were the lowest at this charge in HSE06, in a search of many sites, shapes and spins in our DFT code, on an earlier build, in which this charge is stable for some Fermi levels. That leaves out states whose carrier spreads into the host's bands. Such a search misses a lower form in about 4% of cases. r²SCAN relaxed that start, and moved the light atom (Si#1) by ±0.02 Å along three axes. The other force constants began as the perfect supercell's in r²SCAN, with guessed springs for new bonds. Those that a local mode needs were then calculated, by further moves along it, until at least 95% of it lay along calculated moves. That analysis is by our own code. To compare methods, the screened hybrid HSE06 and the GGAs PBEsol and RPBE were each set to relax the defect in that cell, and to move one light atom there along its stiffest axis. All keep that one lattice. Each method's own would change its values. There is no dispersion term, spin–orbit coupling, temperature or zero-point expansion of the lattice.", "lab_check": "For modes of heavier atoms, r²SCAN passed a check against 45 measured lines in semiconductors, with none in an oxide. It found no mode for one. Its harmonic values of the rest were 2.0% off on average and 9% at worst, and its changes between defects in one host were 8% off, with the right sign in 269 of the 270 that were over 3%. HSE06 was about 2% off, and PBEsol and RPBE 3 to 4% too low. Over both H and heavier atoms, 45 isotope shifts were 4.6% off. Most of the measured lines were read in abstracts, reviews and tables, and no mode in a gap of the host's bands was among them.", "known_error": "In 95 defects in oxides, nitrides and other crystals with wide gaps, a cell of about twice this size changed local modes by 0.5% on average and 2.6% at most, but for one that relaxed otherwise. A 2×2×2 k-mesh changed those of about 120 defects by 0.2% on average and 3% at most. Harder PAW files at 950 eV changed 115 defects' modes by 0.5% on average and 7% at most. Moving every atom changed three defects' by at most 0.2%. A mode near a band's edge can count as local in one cell and not in another, and one can be missed if it's weakly localised, above all in a gap, or if it lies mostly on a displaced neighbour. Under 1,000 cm⁻¹ HSE06's values, which come from its forces, are now and then rough. ", "definitions": "A local mode here lies outside the perfect crystal's phonon bands (over 1% above their top, or in a gap and 2.5% clear of them), and has at least 30% of its kinetic energy on the light atoms and their neighbours. The defect's other atoms may have modes of their own, which are given apart, and only where they were calculated and lie over 2% above the bands. The point group is that of the atoms within about 3 Å of the defect, to 0.05 Å. Modes that it makes degenerate are given as one, at their mean, since the cell's shape and its k-points can split them, and can lower the point group too. Wavenumbers are harmonic unless they're called anharmonic, and are for each element's commonest isotope. Whether a mode shows in infrared absorption or Raman scattering isn't calculated. A light atom's force constants and own wavenumbers are with every other atom held, along its three principal axes, and aren't lines of a spectrum. Its quartiles are those of the wavenumbers among which its kinetic energy along that axis is shared once all atoms move. Inside the host's bands these are rough, since they rest mostly on the perfect crystal's force constants, and are no sharp lines. A small v is a vacancy.", "structure_in_r²SCAN": {"shape": "One Si lies 0.58 Å from an 8-fold site of Hf, with 3 O at 1.73 to 1.78 Å.", "point_group": "C1", "atoms_Å": {"Si#1": "0.000 0.000 0.000", "O#2": "1.605 0.179 0.626", "O#3": "-0.278 -1.710 -0.173", "O#4": "0.728 0.223 -1.605"}, "largest_force_left_eV/Å": 0.007}, "electrons_in_r²SCAN": {"net_spin_μB": 1, "moments_in_the_atoms'_spheres_μB": {"Si#1": 0.41}, "least_gap_within_one_spin_at_the_k_point_eV": 3.02, "energies_of_other_net_spins_above_it_unrelaxed_eV": {"3 μB": 5.78}}, "top_of_the_host's_phonon_bands_in_r²SCAN": "1117 cm⁻¹, from the force constants of a perfect cell of 180 sites. Those lack the long-range field of the longest longitudinal optical waves, which may lie higher, or in a gap. Without that field a gap among the optical bands can also close, and a mode in it then isn't listed.", "local_modes": "In r²SCAN none was found about Si#1, whose motion is shared among the host's own modes, or only weakly localised.", "light_atoms_in_r²SCAN": [{"atom": "Si#1", "neighbours_Å": {"O#2": 1.732, "O#3": 1.741, "O#4": 1.776}, "principal_axes": [{"axis": "-0.80 -0.57 -0.21", "force_constant_eV/Å²": 21.6, "own_wavenumber_cm⁻¹": 458, "quartiles_cm⁻¹": [280, 440, 530]}, {"axis": "-0.36 0.17 0.92", "force_constant_eV/Å²": 17.0, "own_wavenumber_cm⁻¹": 407, "quartiles_cm⁻¹": [260, 320, 490]}, {"axis": "-0.49 0.80 -0.34", "force_constant_eV/Å²": 13.9, "own_wavenumber_cm⁻¹": 368, "quartiles_cm⁻¹": [140, 300, 430]}]}], "own_wavenumber_of_Si#1_along_its_stiffest_axis": {"by_method_cm⁻¹": {"r²SCAN": 458, "HSE06": 468, "PBEsol": 361, "RPBE": 344, "r²SCAN with harder PAW files at 950 eV": 459}, "methods'_range_as_%_of_their_mean": 30.5}, "bonds_by_method_Å": {"mean from Si#1 to O#2, O#3 and O#4": {"r²SCAN": 1.75, "HSE06": 1.743, "PBEsol": 1.81, "RPBE": 1.821, "r²SCAN with harder PAW files at 950 eV": 1.752}}, "host_crystal": {"primitive_cell_Å": ["3.2906 3.2906 2.9854", "-3.2906 -3.2906 2.9854", "3.2906 -3.2906 -2.9854"], "supercell_matrices": {"96 sites": [[-2, 0, 0], [0, 0, -2], [-2, -2, -2]]}}, "run_times": ["r²SCAN relaxation, force constants and local modes, in VASP, in the small cell (96 atoms): 2,723 s on 16 vCPUs (AMD EPYC).", "HSE06 relaxation and displacements, in VASP, in the small cell (96 atoms): 5,024 s on 32 vCPUs (AMD EPYC).", "PBEsol relaxation and displacements, in VASP, in the small cell (96 atoms): 1,120 s on 16 vCPUs (AMD EPYC).", "RPBE relaxation and displacements, in VASP, in the small cell (96 atoms): 1,940 s on 16 vCPUs (AMD EPYC).", "r²SCAN relaxation and displacements, in VASP, in the small cell, with harder PAW files at 950 eV (96 atoms): 6,950 s on 16 vCPUs (AMD EPYC).", "r²SCAN single point at another spin, in VASP, in the small cell (96 atoms): 762 s on 16 vCPUs (AMD EPYC)."]}